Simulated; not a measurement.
{"formula": "PdPO4·H2O", "space_group": "C2/c", "property": "altermagnetism and spin splitting", "method": {"name": "r²SCAN", "program": "dft", "known_error": "Its classing of a given order agreed with a second analysis for all 137 antiferromagnets in our tests, so it is as sure as the calculated order and structure."}, "notes": ["The remaining notes are on the crystal's structure and ground state.", "r²SCAN can choose the wrong magnetic order, or give one to a crystal that really has none."], "caution": "Some of these results are doubtful; see the notes after them.", "structure": {"cell": {"a": 6.931, "b": 7.553, "c": 7.466, "beta": 112.26}, "sites": [["Pd", "4c", 0.25, 0.25, 0], ["H", "8f", 0.0901, 0.0298, 0.7047], ["P", "4e", 0, 0.4197, 0.25], ["O", "4e", 0, 0.8942, 0.25], ["O", "8f", 0.0161, 0.304, 0.0873], ["O", "8f", 0.1999, 0.4653, 0.8297]], "relaxed_in": "r²SCAN", "starting_structure": "a guess, made by putting other elements into another crystal's structure, and relaxing or resizing it with learned potentials"}, "values": {"is_altermagnet": false, "largest_spin_moment_within_a_sphere_μB": 0.57, "best_other_order_less_best_altermagnet_meV_per_magnetic_atom": -0.3}, "ground_state": {"method": "r²SCAN", "program": "dft", "energy_above_hull_meV_per_atom": 0, "magnetic_order": "antiferromagnetic"}, "notes_on_the_results": {"notes": ["In the calculated order, spins are opposed in all of the Pd–Pd pairs at 4.02 Å and in all at 5.13 Å. The real crystal's pattern can be another.", "It isn't an altermagnet, since a translation takes one spin's atoms to the other's, which makes the two spins' bands the same at every k-point. Of the orders that were searched, the best altermagnet lies within 0.5 meV per Pd of it, which is too close to rank. That compares the best order of each sort on the structure and k-points of the search's rougher runs, and so leaves out what each gains by relaxing.", "The remaining notes are on the crystal's structure and ground state.", "Without a U, the gap in r²SCAN of a compound with moments on an open d shell can be several times too narrow."]}}